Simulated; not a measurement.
{"material": "P4/mmm CoPt(101) on Cmce KO(110)", "family": "metals on semiconductors and insulators", "design": {"substrate": "KO", "film": "CoPt", "fit": 1}, "method": "One abrupt interface between two stoichiometric slabs in vacuum, at 0 K, with the film strained to the substrate. Indices are on the axes of each space group's standard setting. Each crystal was relaxed beforehand in r²SCAN+rVV10 in VASP. The learned potential PET-MAD ranked its faces and endings, and with D3 chose the arrangement, and but for magnetic metals and some other magnets set the film's thinning and inner displacements and each slab's far face, which DFT holds as they are. r²SCAN+rVV10 in our DFT code (PAW, 480 eV, dipole correction) relaxed up to 6 Å on each side of the interface, and the same atoms of each slab alone, for up to three pairs of endings. The values are those of the pair with the highest work of separation less the cost of its two cuts, which is the potential's less what the bare slabs gain in DFT. Band edges are those of the unstrained bulk crystals in HSE06, plus any spin–orbit shift from r²SCAN in VASP, lined up by the atoms' potentials in each slab's middle, and followed to the interface along any field there.", "check_against_measurements": {"summary": "The barriers were compared with published measurements on 249 pairs, whatever face was measured and with a pair's two barriers related by its measured gap, and were 0.45 eV off for electrons and 0.53 for holes (root mean square), with the largest misses on wide gaps. Their differences between two substrates under one metal beat predicting none, though for electrons only narrowly without the gaps of over 5 eV, but those between two metals on one substrate didn't: they were 0.44 eV off against 0.38, though 70% of those measured at 0.2 eV or more had the right sign. The works were compared with those of 62 pairs, mostly from liquid drops on ceramics or glass and then raised by 28% (the median by which the solid metals' calculated surface energies exceed their liquids' measured surface tensions), and were 0.76 J/m² too high on average, most of all on nitrides, SiC and diamond, and their differences were worse than predicting none (1.04 against 0.54 J/m²). The dipole is unchecked. Where two metals' barriers were calculated to differ by 0.65 eV or more, the measured difference was typically a third of that, so a ranking of metals is the calculation's, and may not hold in real contacts. The 25 electron barriers that were calculated at 0.6 eV or less, with 1.5 eV or more for holes, were 0.5 eV too low on average. About a fifth of the library was added after this comparison: most of its magnets, ordered alloys and semimetals, every crystal of over 24 atoms, and those with Pr, Nd or a noble gas. Eleven electron barriers with those metals, seven of them Cr's, were then 0.77 eV off, or 0.43 without Cr on BN, which was 2.2 eV too low. Three more were stopped unfinished.", "properties": {"electron barrier": {"bar": "missed, with an error in a change of substrate of 0.63 eV, against a bar of 0.40 and 1.31 for predicting no change", "least_change_taken_as_resolved": "0.65 eV"}, "hole barrier": {"bar": "missed, with an error in a change of substrate of 0.80 eV, against a bar of 0.40 and 1.71 for predicting no change", "least_change_taken_as_resolved": "0.8 eV"}}, "failed": {"a barrier's change between two metals on one substrate": "an error of 0.44 eV, against a bar of 0.40 and 0.38 for predicting no change", "work of separation": "an error in a change of 1.04 J/m², against a bar of 0.45 and 0.54 for predicting no change"}}, "known_limit": "Against measurements of liquid metals on crystals with a gap, this method's works of separation did worse than predicting no change. They are those of ideal, clean faces, and can be many times the measured ones, above all on diamond, SiC and nitrides.", "warnings": ["Nothing tests how far the two crystals would react in time, or whether this interface could be grown. Other faces, endings or oxygen contents can give very different values."], "substrate": {"formula": "KO", "space_group": "Cmce", "lattice_lengths_A": [6.664, 6.911, 6.423], "face": "(110)", "cells_in_the_ending": 1, "outer_planes_before_relaxing": "KO, KO at 0.9 Å, KO at 2.4 Å", "on_the_relaxed_bare_face": "each element's outermost atom lies at a depth of 0.0 Å for K and 0.2 Å for O", "hse06_gap_eV": 4.24, "r2scan_rvv10_gap_without_spin_orbit_coupling_eV": 2.93, "spin_orbit_coupling_included": false, "bare_ionisation_energy_eV": 3.61, "bare_electron_affinity_eV": -0.63}, "film": {"formula": "CoPt", "space_group": "P4/mmm", "lattice_lengths_A": [2.672, 2.672, 3.711], "face": "(101)", "cells_in_the_ending": 1, "outer_planes_before_relaxing": "CoPt, CoPt at 2.2 Å", "on_the_relaxed_bare_face": "each element's outermost atom lies at a depth of 0.0 Å for Pt and 0.1 Å for Co", "note": "The lattice lengths are the unstrained crystal's, and the bare levels the strained film's.", "bare_work_function_eV": 5.12}, "fit": "5 cells of CoPt(101) on 2 of KO(110), with [10-1] along [1-10], in 61.7 Å² and 124 atoms; the film is strained by +5.0% and −3.8% in the plane and −0.6% along its normal", "values": {"electron_barrier_eV": 2.28, "hole_barrier_eV": 1.96, "work_of_separation_J_per_m2": 0.96, "shortest_distance_across_A": 1.92, "interface_dipole_eV": 3.47}, "standard_errors": {}, "definitions": {"electron_barrier_eV": "The substrate's conduction edge less the Fermi level.", "hole_barrier_eV": "The Fermi level less the substrate's valence edge.", "work_of_separation_J_per_m2": "The energy to part the interface into two relaxed slabs, with the film still strained.", "shortest_distance_across_A": "The shortest distance between an atom of the substrate and one of the film.", "interface_dipole_eV": "How far joining raises the film's levels against the substrate's, from where a common vacuum level puts them."}, "search": ["the learned potential PET-MAD, with D3's dispersion, relaxed 32 placings, and has a work of separation of 0.96 J/m² for this one", "KO ends, before relaxing and in one cell of its face, in KO, KO at 0.9 Å, KO at 2.4 Å", "CoPt ends, before relaxing and in one cell of its face, in CoPt, CoPt at 2.2 Å", "CoPt's (101) is (111) on the fcc-like axes that are often used for it", "the potential has no spin, and was given Ni in place of Co", "in the search, ferromagnetic CoPt kept its bulk's structure throughout"], "other_endings": [], "bonding": "shortest distance across 1.92 Å (Co–O, the film's atom first); contacts within 1.17 times their covalent radii and 0.7 Å of both atoms' shortest: Co–O 3.2 per nm² at 1.92–1.93 Å, Pt–K 11.4 per nm² at 2.89–3.47 Å, Co–K 4.9 per nm² at 3.53–3.84 Å", "structure": {"cell_A": [[4.8, 0.0, 0.0], [0.0, 12.847, 0.0], [0.0, 0.0, 44.8]], "symbols": "K O O K K O O K K O O K K O O K K O O K K O O K K O O K K O O K K O O K K O O K K O O K K O O K K O O K K O O K K O O K K O O K Co Pt Co Pt Co Pt Co Pt Co Pt Co Pt Co Pt Co Pt Co Pt Co Pt Co Pt Co Pt Co Pt Co Pt Co Pt Co Pt Co Pt Co Pt Co Pt Co Pt Co Pt Co Pt Co Pt Co Pt Co Pt Co Pt Co Pt Co Pt Co Pt Co Pt", "substrate_atoms": 64, "positions_from_the_learned_potential_A": [[3.7, 5.01, 7.05], [1.31, 5.95, 7.21], [2.22, 0.43, 7.99], [4.71, 1.61, 7.9], [1.43, 4.82, 9.52], [3.85, 3.65, 9.4], [4.71, 2.76, 10.27], [2.34, 1.62, 10.34], [3.91, 4.82, 11.85], [1.52, 5.98, 11.86], [2.4, 0.44, 12.72], [0.01, 1.61, 12.72], [1.6, 4.82, 14.25], [4.01, 3.66, 14.26], [0.09, 2.77, 15.11], [2.5, 1.61, 15.12], [4.09, 4.82, 16.65], [1.7, 5.98, 16.66], [2.58, 0.44, 17.51], [0.19, 1.61, 17.52], [1.77, 4.82, 19.05], [4.18, 3.66, 19.06], [0.25, 2.77, 19.92], [2.66, 1.62, 19.83], [4.27, 4.79, 21.53], [1.86, 5.99, 21.48], [2.73, 0.52, 22.17], [0.35, 1.58, 22.28], [2.01, 5.08, 24.1], [4.59, 3.7, 23.99], [0.38, 2.71, 24.94], [2.79, 1.97, 24.25], [3.7, 11.43, 7.05], [1.31, 12.37, 7.21], [2.22, 6.86, 7.99], [4.71, 8.03, 7.9], [1.43, 11.25, 9.52], [3.85, 10.07, 9.4], [4.71, 9.18, 10.27], [2.34, 8.04, 10.34], [3.91, 11.24, 11.85], [1.52, 12.4, 11.86], [2.4, 6.87, 12.72], [0.01, 8.03, 12.72], [1.6, 11.24, 14.25], [4.01, 10.08, 14.26], [0.09, 9.19, 15.11], [2.5, 8.03, 15.12], [4.09, 11.24, 16.65], [1.7, 12.4, 16.66], [2.58, 6.87, 17.51], [0.19, 8.03, 17.52], [1.77, 11.24, 19.05], [4.18, 10.08, 19.06], [0.24, 9.19, 19.92], [2.67, 8.03, 19.86], [4.24, 11.26, 21.46], [1.85, 12.43, 21.41], [2.75, 6.93, 22.25], [0.37, 8.03, 22.26], [1.96, 11.6, 24.02], [4.5, 10.31, 23.86], [0.36, 9.73, 25.07], [2.84, 8.45, 24.28], [1.64, 0.13, 37.75], [4.04, 1.41, 37.75], [3.28, 0.13, 35.59], [0.88, 1.41, 35.59], [0.12, 0.13, 33.44], [2.52, 1.41, 33.44], [1.76, 0.13, 31.28], [4.16, 1.41, 31.28], [3.4, 0.13, 29.13], [1.0, 1.41, 29.13], [0.24, 0.13, 26.97], [2.64, 1.41, 26.97], [1.64, 2.7, 37.75], [4.04, 3.98, 37.75], [3.28, 2.7, 35.59], [0.88, 3.98, 35.59], [0.12, 2.7, 33.44], [2.52, 3.98, 33.44], [1.76, 2.7, 31.28], [4.16, 3.98, 31.28], [3.4, 2.7, 29.13], [1.0, 3.98, 29.13], [0.24, 2.7, 26.97], [2.64, 3.98, 26.97], [1.64, 5.26, 37.75], [4.04, 6.55, 37.75], [3.28, 5.26, 35.59], [0.88, 6.55, 35.59], [0.12, 5.26, 33.44], [2.52, 6.55, 33.44], [1.76, 5.26, 31.28], [4.16, 6.55, 31.28], [3.4, 5.26, 29.13], [1.0, 6.55, 29.13], [0.24, 5.26, 26.97], [2.64, 6.55, 26.97], [1.64, 7.83, 37.75], [4.04, 9.12, 37.75], [3.28, 7.83, 35.59], [0.88, 9.12, 35.59], [0.12, 7.83, 33.44], [2.52, 9.12, 33.44], [1.76, 7.83, 31.28], [4.16, 9.12, 31.28], [3.4, 7.83, 29.13], [1.0, 9.12, 29.13], [0.24, 7.83, 26.97], [2.64, 9.12, 26.97], [1.64, 10.4, 37.75], [4.04, 11.69, 37.75], [3.28, 10.4, 35.59], [0.88, 11.69, 35.59], [0.12, 10.4, 33.44], [2.52, 11.69, 33.44], [1.76, 10.4, 31.28], [4.16, 11.69, 31.28], [3.4, 10.4, 29.13], [1.0, 11.69, 29.13], [0.24, 10.4, 26.97], [2.64, 11.69, 26.97]], "relaxed_positions_A": [[3.7, 5.01, 7.05], [1.31, 5.95, 7.21], [2.22, 0.43, 7.99], [4.71, 1.61, 7.9], [1.43, 4.82, 9.52], [3.85, 3.65, 9.4], [4.71, 2.76, 10.27], [2.34, 1.62, 10.34], [3.91, 4.82, 11.85], [1.52, 5.98, 11.86], [2.4, 0.44, 12.72], [0.01, 1.61, 12.72], [1.6, 4.82, 14.25], [4.01, 3.66, 14.26], [0.09, 2.77, 15.11], [2.5, 1.61, 15.12], [4.09, 4.82, 16.65], [1.7, 5.98, 16.66], [2.58, 0.44, 17.51], [0.19, 1.61, 17.52], [1.77, 4.82, 19.05], [4.18, 3.66, 19.06], [0.26, 2.77, 19.9], [2.67, 1.63, 19.84], [4.28, 4.83, 21.48], [1.88, 6.01, 21.47], [2.77, 0.52, 22.17], [0.38, 1.59, 22.24], [2.02, 5.06, 24.07], [4.58, 3.71, 23.77], [0.46, 2.81, 24.75], [2.85, 1.93, 24.28], [3.7, 11.43, 7.05], [1.31, 12.37, 7.21], [2.22, 6.86, 7.99], [4.71, 8.03, 7.9], [1.43, 11.25, 9.52], [3.85, 10.07, 9.4], [4.71, 9.18, 10.27], [2.34, 8.04, 10.34], [3.91, 11.24, 11.85], [1.52, 12.4, 11.86], [2.4, 6.87, 12.72], [0.01, 8.03, 12.72], [1.6, 11.24, 14.25], [4.01, 10.08, 14.26], [0.09, 9.19, 15.11], [2.5, 8.03, 15.12], [4.09, 11.24, 16.65], [1.7, 12.4, 16.66], [2.58, 6.87, 17.51], [0.19, 8.03, 17.52], [1.77, 11.24, 19.05], [4.18, 10.08, 19.06], [0.25, 9.19, 19.9], [2.67, 8.04, 19.88], [4.28, 11.28, 21.41], [1.88, 12.44, 21.4], [2.76, 6.94, 22.26], [0.37, 8.03, 22.28], [2.02, 11.58, 23.98], [4.55, 10.28, 23.7], [0.41, 9.66, 24.89], [2.82, 8.46, 24.35], [1.76, 0.12, 37.79], [4.16, 1.41, 37.79], [3.4, 0.12, 35.63], [1.0, 1.41, 35.63], [0.24, 0.12, 33.48], [2.64, 1.41, 33.48], [1.77, 0.13, 31.3], [4.21, 1.41, 31.33], [3.33, 0.11, 29.22], [0.89, 1.42, 29.11], [0.17, 0.07, 27.06], [2.77, 1.41, 27.13], [1.76, 2.69, 37.79], [4.16, 3.97, 37.79], [3.4, 2.69, 35.63], [1.0, 3.97, 35.63], [0.24, 2.69, 33.48], [2.64, 3.97, 33.48], [1.77, 2.69, 31.31], [4.21, 3.98, 31.33], [3.28, 2.71, 29.26], [0.92, 3.97, 29.14], [0.25, 2.74, 26.66], [2.7, 3.98, 27.08], [1.76, 5.26, 37.79], [4.16, 6.54, 37.79], [3.4, 5.26, 35.63], [1.0, 6.54, 35.63], [0.24, 5.26, 33.48], [2.64, 6.54, 33.48], [1.77, 5.24, 31.34], [4.2, 6.55, 31.34], [3.35, 5.27, 29.2], [1.0, 6.55, 29.22], [0.1, 5.31, 27.12], [2.58, 6.55, 27.02], [1.76, 7.83, 37.79], [4.16, 9.11, 37.79], [3.4, 7.83, 35.63], [1.0, 9.11, 35.63], [0.24, 7.83, 33.48], [2.64, 9.11, 33.48], [1.76, 7.87, 31.33], [4.2, 9.12, 31.34], [3.32, 7.8, 29.23], [0.85, 9.13, 29.1], [0.14, 7.73, 27.07], [2.74, 9.13, 27.18], [1.76, 10.4, 37.79], [4.16, 11.68, 37.79], [3.4, 10.4, 35.63], [1.0, 11.68, 35.63], [0.24, 10.4, 33.48], [2.64, 11.68, 33.48], [1.77, 10.39, 31.32], [4.22, 11.69, 31.34], [3.28, 10.43, 29.27], [0.95, 11.68, 29.16], [0.24, 10.31, 26.69], [2.69, 11.69, 27.04]], "largest_force_eV_per_A": 0.067}, "run_times": ["structure search with the learned potential PET-MAD and D3 (124 atoms): 379 s on 16 vCPUs (AMD EPYC).", "r²SCAN+rVV10 potentials and edges of a bulk crystal in our DFT code (8 atoms): 4 s on 16 vCPUs (AMD EPYC).", "HSE06 band edges of a bulk crystal in our DFT code (8 atoms): 7 s on 16 vCPUs (AMD EPYC).", "r²SCAN+rVV10 relaxation of a slab in our DFT code, 3 runs (60 to 124 atoms): 66 to 4,355 s each on 16 vCPUs (AMD EPYC).", "r²SCAN+rVV10 single point of a slab in our DFT code (124 atoms): 1,387 s on 60 vCPUs (Intel Xeon).", "r²SCAN+rVV10 single point of a slab in our DFT code, 2 runs (60 to 64 atoms): 94 to 246 s each on 16 vCPUs (Intel Xeon)."]}